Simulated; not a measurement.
{"material": "amorphous As₃₅Te₆₅", "family": "chalcogenide glasses", "design": {"Ge": 0, "As": 35, "Sb": 0, "Si": 0, "Ga": 0, "chalcogens": {"Te": 100}}, "nominal_atomic_percent": {"As": 35, "Te": 65.0}, "method": "One small cell of this glass, which a learned potential quenched from the melt. r²SCAN-D3 in the DFT code relaxed the atoms without spin, in a cell whose volume the potential had set, and HSE06 was run on the result. A gap lies between a cell's highest filled and lowest empty levels at Γ. The gap without tail states leaves about four orbitals per hundred atoms out of each band. The formation energy is from the elements' crystals, with no correction. The quench is many orders of magnitude faster than any real melt's, and the glass has no hydrogen or pores, so a deposited film may be denser or lighter. This composition may crystallise or unmix when it is really melted. In tests r²SCAN-D3 lowered the potential's resting cells by 20 to 75 meV/atom, so the potential's structures are approximate.", "check_against_measurements": "None of these values has been checked against measurements.", "atoms_in_the_cell": {"As": 28, "Te": 52}, "shows_crystalline_order": false, "formation_energy_ev_per_atom": 0.108, "r2scan_gap_ev": 0.343, "r2scan_gap_without_tail_states_ev": 0.958, "hse06_gap_ev": 0.497, "hse06_gap_without_tail_states_ev": 1.28, "relaxation": {"converged": true, "steps": 39, "energy_change_ev": -3.917, "largest_force_left_ev_per_angstrom": 0.044}, "structure_from_the_learned_potential": {"cubic_cell_side_angstrom": 13.822, "positions_angstrom": {"As": [[5.178, 8.848, 8.005], [11.384, 3.346, 8.074], [13.593, 12.053, 9.35], [4.423, 2.574, 5.549], [0.649, 5.139, 0.563], [3.631, 8.542, 6.067], [13.189, 0.588, 10.178], [1.729, 8.401, 3.208], [7.269, 8.886, 6.622], [10.208, 3.27, 5.871], [6.575, 0.742, 3.221], [5.909, 1.756, 1.038], [6.748, 2.776, 4.65], [12.201, 4.333, 4.764], [13.468, 4.117, 6.915], [2.428, 6.075, 9.349], [7.731, 12.56, 12.542], [3.934, 6.065, 12.869], [4.492, 4.343, 11.126], [12.57, 11.122, 6.195], [6.003, 12.256, 0.49], [9.373, 8.151, 7.901], [11.444, 10.011, 2.587], [9.905, 9.25, 4.357], [4.475, 10.596, 13.254], [5.679, 9.276, 11.524], [11.746, 0.889, 8.133], [4.754, 6.575, 4.953]], "Te": [[11.127, 13.761, 11.75], [11.185, 4.06, 12.108], [7.684, 1.39, 6.791], [2.423, 11.969, 2.053], [12.159, 8.586, 5.579], [4.724, 1.813, 8.098], [8.856, 4.14, 1.546], [9.793, 11.315, 0.937], [9.618, 7.524, 0.449], [2.657, 3.489, 1.084], [8.053, 4.55, 8.981], [0.148, 6.315, 2.892], [12.388, 3.449, 0.773], [8.831, 5.505, 6.066], [12.338, 7.839, 13.66], [8.482, 7.098, 10.126], [6.087, 4.318, 1.78], [4.022, 7.297, 2.509], [2.087, 2.045, 9.071], [0.659, 1.744, 6.403], [9.682, 13.591, 5.431], [0.497, 10.928, 11.62], [10.121, 10.597, 8.663], [11.764, 9.816, 11.79], [2.883, 2.53, 12.234], [6.064, 13.489, 10.664], [13.232, 2.205, 3.686], [2.88, 4.743, 5.292], [1.152, 9.668, 0.948], [7.313, 10.652, 2.132], [4.821, 10.237, 4.315], [12.314, 12.204, 3.749], [2.186, 12.023, 8.308], [7.677, 11.367, 7.368], [0.933, 7.641, 7.797], [7.009, 3.581, 11.498], [12.408, 13.196, 0.668], [6.241, 7.289, 13.147], [5.161, 12.485, 5.867], [9.444, 0.532, 9.465], [8.185, 10.057, 11.6], [2.611, 7.775, 11.359], [9.266, 0.75, 2.843], [1.34, 11.321, 5.77], [8.353, 1.617, 13.806], [1.238, 0.116, 0.522], [13.501, 4.815, 10.788], [3.593, 0.515, 4.046], [3.617, 12.371, 11.48], [12.461, 6.868, 9.23], [9.434, 6.822, 3.244], [4.962, 6.3, 8.474]]}}, "structure_relaxed_by_dft": {"cubic_cell_side_angstrom": 13.822, "positions_angstrom": {"As": [[5.32, 8.778, 7.935], [11.632, 3.722, 8.406], [13.499, 12.284, 9.332], [4.666, 2.96, 5.551], [0.898, 5.316, 0.528], [3.703, 8.498, 6.058], [13.243, 0.785, 10.266], [1.761, 8.387, 3.283], [7.4, 8.72, 6.538], [10.311, 3.223, 5.81], [6.125, 0.316, 3.125], [5.811, 1.445, 0.937], [7.303, 2.188, 4.218], [12.268, 4.257, 4.731], [13.574, 4.274, 6.922], [2.469, 6.271, 9.265], [7.601, 12.584, 12.184], [3.892, 6.174, 12.882], [4.308, 4.413, 11.163], [12.862, 10.743, 6.26], [5.888, 12.09, 0.129], [9.455, 7.687, 7.667], [11.011, 9.783, 2.242], [10.17, 8.918, 4.403], [4.3, 10.612, 12.832], [5.673, 9.281, 11.228], [11.827, 1.23, 8.238], [4.69, 6.477, 4.988]], "Te": [[11.007, 0.429, 11.762], [11.171, 4.594, 12.348], [7.56, 1.116, 6.604], [2.402, 12.047, 2.061], [12.574, 8.222, 5.262], [4.619, 2.0, 8.009], [8.833, 3.954, 1.335], [9.28, 11.727, 1.782], [9.771, 7.874, 0.553], [2.623, 3.453, 1.333], [8.428, 3.914, 9.629], [0.054, 6.476, 2.733], [12.625, 3.662, 0.738], [8.501, 5.127, 5.735], [12.014, 7.822, 12.758], [8.731, 6.771, 9.984], [5.839, 4.077, 1.485], [4.11, 7.377, 2.571], [2.119, 2.549, 9.108], [0.685, 1.808, 6.662], [9.562, 13.072, 5.557], [0.372, 10.87, 11.416], [10.794, 9.709, 8.801], [11.693, 10.699, 12.56], [2.755, 2.685, 12.446], [5.933, 13.379, 10.33], [13.189, 1.94, 3.89], [2.753, 4.695, 5.265], [1.181, 9.705, 1.131], [7.048, 10.147, 1.423], [4.888, 10.175, 4.357], [11.975, 11.911, 4.087], [2.183, 12.078, 8.463], [7.756, 11.155, 7.418], [1.108, 7.966, 7.739], [6.779, 3.743, 11.833], [12.247, 13.342, 0.703], [6.197, 7.411, 12.952], [5.226, 12.034, 6.392], [9.392, 0.766, 9.433], [8.161, 10.166, 11.417], [2.444, 7.799, 11.41], [9.877, 1.515, 3.712], [1.315, 12.001, 5.8], [8.414, 1.343, 0.317], [1.07, 13.687, 0.299], [13.248, 4.375, 10.441], [3.727, 1.033, 4.003], [3.483, 12.703, 11.523], [12.545, 7.522, 9.355], [9.368, 6.547, 3.385], [5.064, 6.255, 8.564]]}}, "run_times": ["a learned potential's quench at 0.5 K/ps in LAMMPS, 4 melts to a run, 4 runs (400 atoms): 6,215 to 6,298 s each on 4 vCPUs (AMD EPYC).", "a learned potential's quench of 6 small cells in LAMMPS (80 atoms): 223 s on 4 vCPUs (AMD EPYC).", "r²SCAN-D3 relaxation, 6 runs (80 atoms): 225 to 661 s each on 16 vCPUs (Intel Xeon).", "r²SCAN-D3 single point, 6 runs (80 atoms): 19 to 65 s each on 16 vCPUs (AMD EPYC, Intel Xeon).", "HSE06 single point, 6 runs (80 atoms): 413 to 575 s each on 16 vCPUs (Intel Xeon)."]}